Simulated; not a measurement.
{"title": "Diffusion of P through OsAl, as an interstitial", "series": ["Light impurities in OsAl, between the sites", "P in intermetallic compounds, between the sites"], "method": "Plane-wave PAW DFT in VASP 6.6.1, in a neutral periodic cell of the ideal crystal, of fixed size, with no spin–orbit coupling. The supercells have no spin, though PBEsol tested the guest's main structures for a moment. The learned potentials PET-MAD-S 1.6 and PET-OMat-S 1.0 proposed structures and shaped the optimiser's steps, and give none of the values. r²SCAN relaxed them with quicker settings: a coarse 2×2×2 k-mesh, a smearing of 0.2 eV, a cutoff of 400 eV, and softer PAW datasets, some with fewer semicore shells. Those also gave the guest's force constants, by central differences with the host held still. Its final energies are single points at 500 eV, with the recommended or harder datasets, on a 5×5×5 mesh in the coarse mesh's density (Harris's energy), extrapolated from a smearing of 0.1 eV to none. For those each structure was given any symmetry that it had within 0.1 Å, and stretched to those datasets' lattice, which was relaxed at 800 eV. r²SCAN+rVV10, PBEsol and RPBE gave single points at those structures on the coarse mesh, stretched to each one's own lattice (for r²SCAN+rVV10 only to first order, by the pressure), and take r²SCAN's correction for the mesh and its force constants. Each relaxed its own gases and elements.", "search": "Between them the potentials found 9 forms and tried 51 paths. r²SCAN's runs on those that could matter numbered 10 for single points, 1 for relaxations and 6 for searches for saddles. Each new saddle that converged was followed down to its ends. Twenty random cases were searched again, harder and from another seed but with the same potentials. They gave no path that was over 0.02 eV (1%) lower. The guest may push out a host atom that stays near, but the crystal has no other defect. In a real film, grain boundaries are often much faster than the lattice.", "definitions": "A migration barrier is the highest saddle of the lowest path found on which the guest can travel without end in those directions, over its lowest form. Directions are on the conventional cell's three axes. The diffusivity is a lone interstitial's, from harmonic transition-state theory for each hop found, summed over the crystal's network of them. It counts only the guest's own vibrations, and leaves out the host's, tunnelling, recrossing, expansion, melting and changes of phase. The theory fails where a barrier is under a few kT, and an error of 0.1 eV is 0.75 decades at 400 °C. The activation energy and D₀ are those of the tangent to ln D against 1/kT. The permeability is the interstitials' steady flux times a film's thickness, with 1 bar of each named gas on one side and no guest on the other. It assumes a dilute solution, surfaces in equilibrium with the gases, and that no compound of the guest forms, so under a reactive gas it's only a coefficient, to be scaled down to the guest's real activity. A relaxation volume is the defect's swelling of the crystal at a fixed shape: the rise in the cell's pressure times its volume, over the bulk modulus for an even scaling of the perfect crystal. A free crystal's can differ much where the crystal is anisotropic or its atoms shift under pressure, and a small one even in sign. The strain energy is roughly what the even swelling would release, and hasn't been taken off.", "known_errors": "We found no sound measurement for this sort of guest and host, so these values are unchecked. In tests, a still finer mesh moved barriers by up to 0.04 eV (3%) in eight cases, harder datasets at 600 eV by up to 0.01 eV (1%) in six, and a self-consistent density by as much in five. The fine mesh's own correction can be 0.2 eV (about 10%), so the path that the coarse one chose may not be quite the lowest. The cell's size wasn't tested. Relaxation volumes come from the coarse mesh, and were up to 12% off for five interstitials, and probably about 20% for copper's vacancy, though one doubtful test gave 50%. A hop that seemed to lie well under the highest had only one single point, which can miss its top.", "host": {"name": "OsAl", "structure": "CsCl type", "space_group": "Pm-3m (221)", "r²SCAN lattice constants, Å": [2.998, 2.998, 2.998], "r²SCAN bulk modulus, under a uniform stretch with no relaxation, GPa": 260, "supercell": "108 sites, about 13 Å or more from their images", "formation energy, eV per atom": {"r²SCAN": -0.48, "r²SCAN+rVV10": -0.46, "PBEsol": -0.37, "RPBE": -0.39}, "r²SCAN mean Bader charges, e": {"Os": -2.2, "Al": 2.2}}, "traps": "In r²SCAN, the Al vacancy binds this guest by 6.53 eV. That vacancy isn't a plain one: when alone a host atom takes another element's site. In r²SCAN, the Os vacancy binds this guest by 4.86 eV. That vacancy isn't a plain one: with the guest a host atom takes another element's site. With vacancies in equilibrium, r²SCAN has at most about 10^-26 of the guests as interstitials at 400 °C. So a measured diffusivity would be that much lower, unless the guest moves faster with vacancies, which wasn't calculated. Such traps lower the effective diffusivity, but not the steady permeation by interstitials.", "values": {"migration barrier in all three dimensions, eV": {"static": {"r²SCAN": 0.55, "r²SCAN+rVV10": 0.54, "PBEsol": 0.49, "RPBE": 0.52}, "with zero-point energies": {"r²SCAN": 0.52, "r²SCAN+rVV10": 0.51, "PBEsol": 0.46, "RPBE": 0.49}}, "agreement": "r²SCAN, r²SCAN+rVV10, PBEsol and RPBE put the lowest static barrier from 0.49 to 0.55 eV, a spread of 11% of r²SCAN's value.", "diffusivity": {"log₁₀ D, with D in m²/s": {"100 °C": {"r²SCAN": -13.5, "r²SCAN+rVV10": -13.3, "PBEsol": -12.6, "RPBE": -13.1}, "400 °C": {"r²SCAN": -10.2, "r²SCAN+rVV10": -10.1, "PBEsol": -9.7, "RPBE": -10.0}, "800 °C": {"r²SCAN": -8.7, "r²SCAN+rVV10": -8.6, "PBEsol": -8.3, "RPBE": -8.5}}, "activation energy at 400 °C, eV": {"r²SCAN": 0.55, "r²SCAN+rVV10": 0.54, "PBEsol": 0.48, "RPBE": 0.52}, "log₁₀ D₀ at 400 °C, with D₀ in m²/s": {"r²SCAN": -6.1, "r²SCAN+rVV10": -6.1, "PBEsol": -6.1, "RPBE": -6.1}}, "log₁₀ of the permeability, in atoms m⁻¹ s⁻¹": {"under P₂": {"100 °C": {"r²SCAN": -27.2, "r²SCAN+rVV10": -25.2, "PBEsol": -22.3, "RPBE": -27.9}, "400 °C": {"r²SCAN": -7.2, "r²SCAN+rVV10": -6.0, "PBEsol": -4.5, "RPBE": -7.6}, "800 °C": {"r²SCAN": 2.2, "r²SCAN+rVV10": 2.9, "PBEsol": 3.9, "RPBE": 1.9}}, "under PH₃ and H₂": {"100 °C": {"r²SCAN": -33.6, "r²SCAN+rVV10": -31.5, "PBEsol": -30.0, "RPBE": -32.1}, "400 °C": {"r²SCAN": -8.3, "r²SCAN+rVV10": -7.1, "PBEsol": -6.3, "RPBE": -7.4}, "800 °C": {"r²SCAN": 3.6, "r²SCAN+rVV10": 4.3, "PBEsol": 4.8, "RPBE": 4.1}}}}, "the lowest form, in r²SCAN": {"form": "The guest lies 1.5 Å from the nearest site, which is one of Al.", "guest's nearest atoms' distances, Å": {"Al": [2.14, 2.14], "Os": [2.2, 2.2, 2.2, 2.2]}, "guest's Bader charge, e": -0.78, "guest's Bader volume, Å³": 12.9, "quanta of the guest's vibrations, meV": [62, 62, 65], "relaxation volume, Å³": 20.4, "strain energy of the fixed cell, eV": 0.23, "atoms around the guest (x y z from it, Å)": "Al 0.00 2.14 0.00; Al 0.00 -2.14 0.00; Os -1.55 0.00 1.55; Os 1.55 0.00 -1.55; Os -1.55 0.00 -1.55; Os 1.55 0.00 1.55; Al 0.00 -1.55 3.00; Al -3.00 -1.55 0.00; Al 0.00 1.55 -3.00; Al 3.00 1.55 0.00; Al 0.00 -1.55 -3.00; Al 3.00 -1.55 0.00; Al 0.00 1.55 3.00; Al -3.00 1.55 0.00"}, "the highest saddle for travel in all three dimensions, in r²SCAN": {"on a hop in which": "the guest moves 2.12 Å", "form": "The guest lies 1.07 Å from the nearest site, which is one of Al. Site with no atom of its own within 0.7 Å: Al (1.1 Å from the guest). An atom of Al (2.1 Å from the guest) lies off the sites, or shares one.", "guest's nearest atoms' distances, Å": {"Al": [2.07, 2.51, 2.51], "Os": [2.14, 2.14, 2.67, 2.67, 2.67, 2.67]}, "guest's Bader charge, e": -0.78, "guest's Bader volume, Å³": 13.1, "quanta of the guest's vibrations across the path, meV": [59, 70], "relaxation volume, Å³": 19.5, "strain energy of the fixed cell, eV": 0.21, "atoms around the guest (x y z from it, Å)": "Al 1.46 -1.46 0.00; Os -0.87 0.87 1.75; Os -0.87 0.87 -1.75; Al -2.39 -0.75 0.00; Al 0.75 2.39 0.00; Os -0.65 -2.15 -1.46; Os -0.65 -2.15 1.45; Os 2.15 0.65 -1.46; Os 2.15 0.65 1.45; Al -2.28 2.28 0.00; Al 0.77 -0.77 3.09; Al 0.77 -0.77 -3.09"}, "path": {"about": "These hops can be repeated without end, with any steps between forms that differ by under 0.35 Å, which are taken to have no barrier and aren't listed. Energies here are r²SCAN's with the quicker settings, which can be 0.1 eV or more off, over form A, which is the lowest. A form with no energy wasn't fully relaxed in DFT, and its shape may be a learned potential's.", "forms": {"A": {"energy, eV": 0.0, "form": "The guest lies 1.5 Å from the nearest site, which is one of Al.", "guest's nearest atoms' distances, Å": {"Al": [2.14, 2.14], "Os": [2.2, 2.2, 2.2, 2.2]}}}, "hops": [{"from": "A", "to": "A", "in which": "the guest moves 2.12 Å", "top, eV": 0.61}]}, "run_times": ["a perfect crystal, relaxed in r²SCAN in VASP, 4 runs (1 to 2 atoms): 27 to 137 s each on 32 vCPUs (AMD EPYC).", "a perfect crystal, relaxed in PBEsol in VASP, 3 runs (1 to 2 atoms): 27 to 79 s each on 32 vCPUs (AMD EPYC).", "a perfect crystal, relaxed in RPBE in VASP, 3 runs (1 to 2 atoms): 27 to 114 s each on 32 vCPUs (AMD EPYC, Intel Xeon).", "a perfect crystal, relaxed in r²SCAN+rVV10 in VASP, 3 runs (1 to 2 atoms): 52 to 134 s each on 32 vCPUs (AMD EPYC, Intel Xeon).", "a reference gas, relaxed in r²SCAN in VASP, with its vibrations, 3 runs (2 to 4 atoms): 186 to 377 s each on 16 vCPUs (AMD EPYC).", "a reference gas, relaxed in PBEsol in VASP, with its vibrations, 3 runs (2 to 4 atoms): 65 to 195 s each on 16 vCPUs (AMD EPYC, Intel Xeon).", "a reference gas, relaxed in RPBE in VASP, with its vibrations, 3 runs (2 to 4 atoms): 90 to 153 s each on 16 vCPUs (AMD EPYC).", "a reference gas, relaxed in r²SCAN+rVV10 in VASP, with its vibrations, 3 runs (2 to 4 atoms): 446 to 859 s each on 16 vCPUs (AMD EPYC).", "single points in r²SCAN and r²SCAN+rVV10 in VASP, with Bader charges by critic2, and r²SCAN's levels on the fine mesh, 3 runs (108 to 109 atoms): 2,619 to 3,084 s each on 32 vCPUs (AMD EPYC, Intel Xeon).", "a PBEsol single point in VASP, on the coarse mesh, 3 runs (108 to 109 atoms): 424 to 653 s each on 16 vCPUs (AMD EPYC, Intel Xeon).", "a RPBE single point in VASP, on the coarse mesh, 3 runs (108 to 109 atoms): 447 to 676 s each on 16 vCPUs (AMD EPYC).", "a search for forms and paths with the learned potential PET-MAD-S 1.6, which only proposes structures (109 atoms): 1,987 s on 8 vCPUs (AMD EPYC).", "a search for forms and paths with the learned potential PET-OMat-S 1.0, which only proposes structures (109 atoms): 728 s on 8 vCPUs (AMD EPYC).", "the choice of the next runs, with any further paths from the learned potential PET-MAD-S 1.6, 7 runs: 2 to 3 s each on 4 vCPUs (AMD EPYC, Intel Xeon).", "a r²SCAN single point in VASP, to screen a proposed structure, 10 runs (109 atoms): 453 to 941 s each on 16 vCPUs (AMD EPYC, Intel Xeon).", "a r²SCAN relaxation in VASP, with the guest's force constants (109 atoms): 2,288 s on 32 vCPUs (AMD EPYC).", "a r²SCAN search for a saddle in VASP, with the guest's force constants and a descent to its ends, 3 runs (109 atoms): 1,985 to 3,228 s each on 32 vCPUs (AMD EPYC, Intel Xeon).", "a r²SCAN search for a saddle in VASP, from an elastic band, with the guest's force constants and a descent to its ends, 3 runs (109 atoms): 5,548 to 8,487 s each on 32 vCPUs (AMD EPYC).", "PBEsol single points in VASP, with and without spin, 2 runs (109 atoms): 1,168 to 1,283 s each on 16 vCPUs (AMD EPYC)."]}